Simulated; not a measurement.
{"property": "segregation of a dopant, solute or vacancy to a planar fault", "host": "CdTe", "host_structure": "zinc-blende", "fault": "intrinsic stacking fault on (1 1 1)", "guest": "As on a site of Te, at a charge of −1", "series": ["Guests on sites of Te at the intrinsic stacking fault on (1 1 1) in zinc-blende CdTe"], "definition": "A segregation energy is that of the cell with the guest at a site, less that with it at the reference, 8.1 Å from the fault's middle. A negative one means that the fault binds the guest. The cell has a uniform background of opposite charge, and no free carriers. The record is for this charge alone, which needn't be the stable one. The fault is polar: in r²SCAN an electron's potential energy steps by +0.015 eV across it, as the height rises towards the cation face. So a negative guest lies 0.015 eV higher anywhere above the fault, until free carriers screen the step. Its energies are shifted to count from the crystal on the other side, with the repeated cell's own field taken out. Every method takes r²SCAN's step, so they agree more than they otherwise would.", "method": "r²SCAN, with plane waves and PAW, in a fixed periodic cell of 120 sites, in which the faults lie 19 Å apart and the guest 16.1 Å from its images. The learned potential PET-MAD, which knows no charge, relaxed 20 starts, with the guest or its neighbours pushed off each site. r²SCAN relaxed every atom, from each ideal site, shaken and without symmetry. The plane waves faded out smoothly about a cutoff of 390 eV, with Gaussian smearing of 0.01 eV, and energies are taken to zero width. The k-mesh was 2×2×1, shifted off Γ. The DFT code's search for lower electronic states ran on each final structure, and included magnetic ones. HSE06 and PBEsol repeated the main sites as single points on r²SCAN's structures, at 300 and 300 eV. The structures were scaled by 0.990 for PBEsol, which brings the pure host to that functional's own volume. There is no spin–orbit coupling, and no vibration or temperature. Neighbours are listed out to 3.46 Å, or to 1.22 times the nearest one's distance if that is more.", "known_errors": "No segregation energy has been checked against a measurement. Wider or longer cells moved ten guests' energies by 0.003 eV (3%) on average, and at most by 0.019. A search with about three times the starts, and harder shakes, changed one of 32 cases drawn at random by over 0.01 eV: an interstitial H, by 0.08. None of those guests had a lone pair.", "segregation_energy_on_the_site_nearest_the_fault's_middle_eV": {"r2SCAN": 0.026, "HSE06": 0.023, "PBEsol": 0.028}, "agreement": "The methods agree on the sign. They span 0.005, or 19% of their mean size.", "lowest_site_near_the_fault": {"height_ang": -4.27, "segregation_energy_eV": {"r2SCAN": 0.008, "HSE06": 0.007, "PBEsol": 0.009}}, "sites": [{"height_ang": -0.48, "segregation_energy_eV": {"r2SCAN": 0.026, "HSE06": 0.023, "PBEsol": 0.028}, "r2SCAN": {"without_the_guest": {"stacking": "hexagonal", "neighbours_ang": "4 Cd at 2.842", "bader_charge_e": -0.63}, "neighbours_ang": "4 Cd at 2.584", "move_off_the_site_ang": 0.0, "bader_charge_e": -0.75, "gap_on_a_mesh_that_misses_the_band_edges_eV": 2.0}}, {"height_ang": 3.32, "segregation_energy_eV": {"r2SCAN": 0.025, "HSE06": 0.023, "PBEsol": 0.025}, "r2SCAN": {"without_the_guest": {"stacking": "hexagonal", "neighbours_ang": "4 Cd at 2.841", "bader_charge_e": -0.62}, "neighbours_ang": "4 Cd at 2.583", "move_off_the_site_ang": 0.0, "bader_charge_e": -0.74, "gap_on_a_mesh_that_misses_the_band_edges_eV": 2.0}}, {"height_ang": -4.27, "segregation_energy_eV": {"r2SCAN": 0.008, "HSE06": 0.007, "PBEsol": 0.009}, "r2SCAN": {"without_the_guest": {"stacking": "cubic", "neighbours_ang": "4 Cd at 2.841", "bader_charge_e": -0.62}, "neighbours_ang": "4 Cd at 2.583", "move_off_the_site_ang": 0.0, "bader_charge_e": -0.74, "gap_on_a_mesh_that_misses_the_band_edges_eV": 2.04}}, {"height_ang": 7.11, "segregation_energy_eV": {"r2SCAN": 0.015}, "r2SCAN": {"without_the_guest": {"stacking": "cubic", "neighbours_ang": "4 Cd at 2.839", "bader_charge_e": -0.62}, "neighbours_ang": "4 Cd at 2.582", "move_off_the_site_ang": 0.0, "bader_charge_e": -0.74, "gap_on_a_mesh_that_misses_the_band_edges_eV": 2.04}}, {"height_ang": -8.06, "role": "the reference", "stands_at_eV": 0.0, "r2SCAN": {"without_the_guest": {"stacking": "cubic", "neighbours_ang": "4 Cd at 2.839", "bader_charge_e": -0.62}, "neighbours_ang": "4 Cd at 2.581", "move_off_the_site_ang": 0.0, "bader_charge_e": -0.74, "gap_on_a_mesh_that_misses_the_band_edges_eV": 2.06}}], "clean_fault_r2SCAN": {"energy_mJ_per_m2": 9.3, "expansion_along_the_normal_ang": 0.017, "volume_for_each_site_ang3": 35.28}, "perfect_crystal_r2SCAN": {"space_group": "F-43m (216)", "unstrained_cell_to_which_the_indices_refer": {"a_ang": 6.558, "b_ang": 6.558, "c_ang": 6.558, "alpha": 90.0, "beta": 90.0, "gamma": 90.0}, "bulk_modulus_at_fixed_shape_and_sites_GPa": 40, "unstrained_gap_eV": 1.17}, "structures_r2SCAN": {"about": "The atoms are those nearest the guest, in Å from it, with z along the fault's normal.", "cell_ang": [[13.911, -8.031, 0.0], [0.0, 16.063, 0.0], [0.0, 0.0, 18.946]], "at_a_height_of_-0.48_ang": ["As 0.000 0.000 0.000", "Cd 2.109 1.217 0.862", "Cd 0.000 -2.435 0.863", "Cd -2.110 1.215 0.863", "Cd -0.001 -0.002 -2.586", "Te -2.319 3.974 0.011", "Te 2.319 3.975 0.011", "Te 4.602 0.020 0.010", "Te -2.282 -3.997 0.011", "Te 2.282 -3.997 0.011", "Te -4.603 0.020 0.010", "Te 2.309 1.333 3.753", "Te -2.309 1.333 3.753", "Te 0.000 -2.668 3.753", "Te 2.283 1.318 -3.781", "Te -2.284 1.318 -3.782", "Te 0.000 -2.638 -3.782", "Cd 0.000 -0.001 4.726"], "at_the_reference": ["As 0.000 0.000 0.000", "Cd 0.000 0.000 -2.581", "Cd -2.111 -1.217 0.853", "Cd -0.001 2.436 0.855", "Cd 2.109 -1.219 0.856", "Te -2.317 -1.337 3.739", "Te -0.001 2.675 3.740", "Te 2.317 -1.337 3.741", "Te 0.000 -2.637 -3.768", "Te -2.285 1.319 -3.768", "Te 2.284 1.319 -3.768", "Te 4.601 -0.019 0.014", "Te 2.284 3.995 0.014", "Te -2.318 -3.976 0.014", "Te 2.317 -3.976 0.013", "Te -2.285 3.995 0.013", "Te -4.604 -0.019 0.014"]}, "run_times": ["r²SCAN relaxation of the perfect crystal, in the DFT code (2 atoms): 9 s on 8 vCPUs (AMD EPYC).", "r²SCAN relaxation of a fault, with single points of it and of the perfect crystal, in the DFT code, 2 runs (10 to 28 atoms): 30 to 155 s each on 16 vCPUs (AMD EPYC).", "a search of a guest's sites and forms on the learned potential PET-MAD (120 atoms): 68 s on 16 vCPUs (AMD EPYC).", "r²SCAN runs of the wide cell without a guest, in the DFT code, 2 runs (120 atoms): 44 to 125 s each on 16 vCPUs (AMD EPYC, Intel Xeon).", "r²SCAN relaxation and single point of a guest at one site, in the DFT code, 5 runs (120 atoms): 372 to 538 s each on 16 vCPUs (AMD EPYC, Intel Xeon).", "HSE06 single points on r²SCAN's structures, in the DFT code (120 atoms): 93 s on one H100.", "PBEsol search for the perfect crystal's volume, in the DFT code (2 atoms): 4 s on 8 vCPUs (AMD EPYC).", "PBEsol single points on r²SCAN's structures, in the DFT code, 4 runs (120 atoms): 139 to 218 s each on 16 vCPUs (AMD EPYC, AMD EPYC 9755)."]}